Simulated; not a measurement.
{"material": "amorphous Al₅₇Si₂₅Sc₁₈ oxide", "family": "silicate, aluminate and oxynitride glasses", "design": {"Al": 57, "Mg": 0, "Sr": 0, "La": 0, "Y": 0, "Sc": 18, "Ta": 0, "Ti": 0, "nitrogen": 0}, "nominal_atomic_percent": {"Al": 21.71, "Si": 9.52, "Sc": 6.86, "O": 61.91}, "method": "One small cell of this glass, which a learned potential quenched from the melt. r²SCAN in the DFT code relaxed the atoms without spin, in a cell whose volume the potential had set, and HSE06 was run on the result. A gap lies between a cell's highest filled and lowest empty levels at Γ, so tail and defect states count. The formation energy is from the elements' crystals and O₂ and N₂ molecules, with no correction. The quench is many orders of magnitude faster than any real melt's, and the glass has no hydrogen or pores, so a deposited film may be denser or lighter. This composition may crystallise or unmix when it is really melted.", "check_against_measurements": "None of these values has been checked against measurements.", "atoms_in_the_cell": {"Al": 17, "O": 49, "Sc": 5, "Si": 8}, "shows_crystalline_order": false, "formation_energy_ev_per_atom": -3.167, "r2scan_gap_ev": 4.74, "hse06_gap_ev": 5.962, "relaxation": {"converged": true, "steps": 5, "energy_change_ev": -0.064, "largest_force_left_ev_per_angstrom": 0.048}, "structure_from_the_learned_potential": {"cubic_cell_side_angstrom": 9.984, "positions_angstrom": {"Al": [[1.241, 4.426, 9.023], [9.142, 9.713, 6.66], [1.435, 2.812, 6.18], [4.359, 1.352, 8.749], [2.877, 6.805, 3.129], [1.489, 9.918, 8.919], [0.178, 7.221, 2.873], [4.818, 7.304, 1.337], [8.576, 0.986, 9.05], [2.345, 5.04, 1.304], [3.127, 7.066, 8.811], [4.409, 6.386, 5.965], [9.502, 5.157, 6.661], [8.376, 2.529, 5.199], [3.6, 4.17, 7.144], [6.09, 3.525, 7.024], [9.677, 0.164, 1.563]], "O": [[3.834, 1.909, 0.629], [3.847, 5.938, 1.75], [1.153, 0.355, 0.573], [7.919, 8.646, 5.896], [0.186, 1.517, 2.639], [4.642, 2.892, 7.892], [5.288, 0.428, 2.4], [1.426, 3.651, 0.579], [6.234, 2.759, 1.61], [3.631, 5.938, 7.536], [2.103, 8.398, 8.322], [1.411, 7.251, 4.19], [5.109, 4.673, 6.151], [4.992, 3.34, 3.815], [8.644, 2.629, 9.542], [6.417, 5.177, 2.609], [3.081, 7.801, 5.903], [4.93, 0.075, 7.52], [0.926, 6.156, 6.526], [8.34, 9.888, 0.448], [2.208, 5.772, 9.597], [0.635, 8.85, 5.979], [9.076, 0.934, 5.32], [8.667, 6.482, 2.688], [9.943, 8.928, 2.775], [0.012, 0.432, 8.092], [3.701, 5.762, 4.338], [7.591, 0.204, 7.828], [4.484, 7.855, 9.703], [8.105, 5.959, 6.101], [7.082, 4.257, 8.197], [2.719, 0.966, 8.283], [1.951, 3.61, 7.679], [5.779, 7.415, 5.947], [1.447, 6.361, 2.059], [5.814, 0.811, 9.793], [7.716, 3.189, 3.766], [9.76, 3.52, 5.902], [4.58, 9.946, 4.891], [2.84, 3.65, 5.445], [6.883, 2.243, 6.137], [7.265, 7.46, 8.16], [2.685, 0.528, 3.121], [6.582, 7.333, 1.199], [9.585, 4.787, 8.444], [8.035, 5.104, 0.544], [2.631, 3.838, 2.789], [1.83, 1.206, 5.689], [4.006, 8.218, 2.788]], "Sc": [[1.957, 2.005, 1.665], [6.585, 8.823, 9.37], [0.752, 0.345, 4.182], [6.325, 0.166, 6.146], [3.145, 9.8, 6.57]], "Si": [[7.277, 7.263, 6.547], [4.115, 9.803, 3.351], [1.474, 7.467, 5.813], [5.316, 1.515, 1.198], [8.25, 4.151, 9.259], [7.479, 6.043, 1.743], [6.39, 3.609, 3.001], [3.599, 4.115, 4.073]]}}, "structure_relaxed_by_dft": {"cubic_cell_side_angstrom": 9.984, "positions_angstrom": {"Al": [[1.249, 4.438, 9.029], [9.147, 9.707, 6.661], [1.44, 2.821, 6.184], [4.363, 1.371, 8.753], [2.869, 6.797, 3.126], [1.5, 9.945, 8.919], [0.173, 7.226, 2.868], [4.819, 7.287, 1.342], [8.567, 0.978, 9.045], [2.335, 5.035, 1.308], [3.128, 7.076, 8.806], [4.408, 6.392, 5.961], [9.499, 5.161, 6.672], [8.373, 2.518, 5.208], [3.614, 4.177, 7.139], [6.093, 3.532, 7.032], [9.68, 0.173, 1.56]], "O": [[3.831, 1.918, 0.636], [3.842, 5.93, 1.756], [1.151, 0.4, 0.569], [7.922, 8.633, 5.899], [0.188, 1.519, 2.657], [4.654, 2.92, 7.912], [5.264, 0.411, 2.386], [1.414, 3.646, 0.583], [6.251, 2.723, 1.61], [3.632, 5.944, 7.528], [2.136, 8.432, 8.316], [1.411, 7.271, 4.184], [5.121, 4.679, 6.156], [4.986, 3.335, 3.795], [8.64, 2.621, 9.539], [6.422, 5.149, 2.605], [3.075, 7.81, 5.905], [4.927, 0.106, 7.487], [0.911, 6.173, 6.517], [8.357, 9.874, 0.44], [2.215, 5.78, 9.607], [0.644, 8.862, 5.975], [9.062, 0.922, 5.313], [8.659, 6.475, 2.71], [9.946, 8.934, 2.764], [0.009, 0.421, 8.097], [3.695, 5.761, 4.344], [7.589, 0.181, 7.821], [4.497, 7.844, 9.709], [8.093, 5.947, 6.105], [7.088, 4.272, 8.196], [2.733, 0.978, 8.266], [1.962, 3.619, 7.684], [5.782, 7.416, 5.943], [1.445, 6.371, 2.05], [5.801, 0.793, 9.789], [7.711, 3.159, 3.765], [9.752, 3.519, 5.918], [4.584, 9.951, 4.887], [2.858, 3.649, 5.45], [6.882, 2.242, 6.151], [7.246, 7.458, 8.158], [2.665, 0.51, 3.117], [6.585, 7.313, 1.213], [9.59, 4.797, 8.454], [8.05, 5.109, 0.548], [2.614, 3.85, 2.799], [1.826, 1.219, 5.683], [3.997, 8.207, 2.791]], "Sc": [[1.951, 2.006, 1.682], [6.619, 8.792, 9.378], [0.747, 0.334, 4.173], [6.326, 0.171, 6.143], [3.143, 9.817, 6.564]], "Si": [[7.272, 7.262, 6.54], [4.101, 9.799, 3.354], [1.47, 7.481, 5.808], [5.307, 1.498, 1.186], [8.25, 4.151, 9.255], [7.482, 6.029, 1.757], [6.391, 3.582, 2.993], [3.6, 4.115, 4.068]]}}, "run_times": ["a learned potential's quench at 7 K/ps in LAMMPS, 4 melts to a run, 4 runs (399 atoms): 3,252 to 3,476 s each on 4 vCPUs (AMD EPYC).", "a learned potential's quench of 6 small cells in LAMMPS (79 atoms): 148 s on 4 vCPUs (AMD EPYC).", "r²SCAN relaxation, 6 runs (79 to 81 atoms): 15 to 41 s each on 16 vCPUs (AMD EPYC, Intel Xeon).", "r²SCAN single point, 6 runs (79 to 81 atoms): 5 to 11 s each on 16 vCPUs (AMD EPYC, Intel Xeon).", "HSE06 single point, 6 runs (79 to 81 atoms): 11 to 21 s each on 16 vCPUs (AMD EPYC, Intel Xeon)."]}